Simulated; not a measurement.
{"series": "Adsorption of the disubstituted silanes, SiH2X2, on a free monolayer of WSe₂", "what_changes": "the group X", "about": "These values are gathered from the members' own records, and the series may have further members that aren't given here. A pair of members is compared in the methods that have both. The methods disagree on it if two put it in opposite orders, each by more than any stated margin, and it's otherwise too close to tell if one is within that margin. Signs are counted likewise. A percentage is null where the mean size is within the margin. Agreement between methods doesn't show that they're right.", "quantities": [{"quantity": "adsorption energy, in eV", "methods_and_checks": ["Plane-wave PAW DFT, with one adsorbate in a periodic slab's cell. A learned potential proposed the poses, r²SCAN+rVV10 relaxed the best, and the other functionals took its lowest structure, which they relaxed again on metals and left as it was elsewhere, so another form may be lower in them. Each value is for the lowest structure found in which the adsorbate stays whole, counted from the clean slab and the free adsorbate, and is negative for binding. A member that reacted in every start, or in effect in its lowest structure, is missing. Reactions weren't searched for and no barrier was calculated, so a member with no remark on a lower product may be only metastable too. Members can also differ in their cell, as each one's coverage shows, and unlike surfaces in their slab's thickness and in how fully they're ended."], "members": [{"member": "SiH2Cl2", "note": "0.7 per nm²; no bond to the surface; its class is unchecked against measurements", "r²SCAN+rVV10": -0.32, "rev-vdW-DF2": -0.31, "RPBE-D3": -0.39, "HSE06-D3": -0.57, "ωB97M-V": -0.4}, {"member": "SiH2I2", "note": "0.7 per nm²; no bond to the surface; its class is unchecked against measurements", "r²SCAN+rVV10": -0.43, "rev-vdW-DF2": -0.41, "RPBE-D3": -0.56, "HSE06-D3": -0.85, "ωB97M-V": -0.55}, {"member": "SiH2(NEt2)2", "note": "0.7 per nm²; no bond to the surface; its class is unchecked against measurements", "r²SCAN+rVV10": -0.67, "rev-vdW-DF2": -0.61, "RPBE-D3": -0.78, "HSE06-D3": -1.02, "ωB97M-V": -0.82}, {"member": "SiH2(NHtBu)2", "note": "0.7 per nm²; no bond to the surface; its class is unchecked against measurements", "r²SCAN+rVV10": -0.65, "rev-vdW-DF2": -0.6, "RPBE-D3": -0.77, "HSE06-D3": -1.0, "ωB97M-V": -0.8}], "agreement": {"margin": 0.05, "all methods": {"on_each_member's_sign": {"agree": 4, "disagree": 0}, "on_each_pair's_order": {"agree": 5, "disagree": 0, "too_close_to_tell": 1}}, "rev-vdW-DF2 against r²SCAN+rVV10": {"on_each_member's_sign": {"agree": 4, "disagree": 0}, "on_each_pair's_order": {"agree": 5, "disagree": 0, "too_close_to_tell": 1}, "mean_difference": 0.035, "mean_absolute_difference_as_percent_of_the_mean_size": 6.8, "mean_absolute_difference_in_changes_between_members_as_percent_of_their_mean_size": 14.2}, "RPBE-D3 against r²SCAN+rVV10": {"on_each_member's_sign": {"agree": 4, "disagree": 0}, "on_each_pair's_order": {"agree": 5, "disagree": 0, "too_close_to_tell": 1}, "mean_difference": -0.108, "mean_absolute_difference_as_percent_of_the_mean_size": 20.8, "mean_absolute_difference_in_changes_between_members_as_percent_of_their_mean_size": 15.0}, "HSE06-D3 against r²SCAN+rVV10": {"on_each_member's_sign": {"agree": 4, "disagree": 0}, "on_each_pair's_order": {"agree": 5, "disagree": 0, "too_close_to_tell": 1}, "mean_difference": -0.342, "mean_absolute_difference_as_percent_of_the_mean_size": 66.2, "mean_absolute_difference_in_changes_between_members_as_percent_of_their_mean_size": 40.2}, "ωB97M-V against r²SCAN+rVV10": {"on_each_member's_sign": {"agree": 4, "disagree": 0}, "on_each_pair's_order": {"agree": 5, "disagree": 0, "too_close_to_tell": 1}, "mean_difference": -0.125, "mean_absolute_difference_as_percent_of_the_mean_size": 24.2, "mean_absolute_difference_in_changes_between_members_as_percent_of_their_mean_size": 18.9}}}]}